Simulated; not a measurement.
{"formula": "Na9CeSi4S12", "space_group": "C2", "property": "Bader charges", "method": {"name": "r²SCAN, with Bader's analysis of the density", "program": "our DFT code", "known_error": "In our tests on over 100 crystals, our DFT code's and VASP's mean charges of an element differed by 0.01 e in the median, and by about 0.3 e at most, in perchlorates, where our DFT code's match a calculation with all the electrons."}, "notes": ["Sites are numbered by element in the order of the structure's list, and are given only where an element's atoms differ by 0.05 e or more.", "A Bader charge is not an oxidation state: in a salt it's usually smaller, and in an alloy it also counts how the atoms share the space.", "Our own script averages the atoms' charges, and gives any maximum of the density on a bond between two like atoms of a non-metal or metalloid to those atoms.", "The remaining notes are on the crystal's structure and ground state.", "r²SCAN leaves the 4f electron of trivalent Ce at the Fermi level, which can make an insulator a metal. A partly filled 4f shell has several states in r²SCAN, and a calculation can end in one that is up to 0.1 eV per atom above the lowest.", "r²SCAN can choose the wrong magnetic order, or give one to a crystal that really has none."], "caution": "The crystal's structure or ground state is in some doubt; see the notes after the results.", "structure": {"cell": {"a": 14.721, "b": 11.597, "c": 6.732, "beta": 98.71}, "sites": [["Na", "2a", 0, 0, 0], ["Na", "2a", 0, 0.3159, 0], ["Na", "2b", 0, 0.8455, 0.5], ["Na", "4c", 0.2439, 0.1672, 0.2341], ["Na", "4c", 0.2461, 0.9865, 0.7511], ["Na", "4c", 0.2483, 0.8417, 0.251], ["Ce", "2b", 0, 0.5003, 0.5], ["Si", "4c", 0.0791, 0.6679, 0.0236], ["Si", "4c", 0.0797, 0.1615, 0.5316], ["S", "4c", 0.12, 0.3207, 0.3933], ["S", "4c", 0.1199, 0.5121, 0.8835], ["S", "4c", 0.1219, 0.66, 0.3438], ["S", "4c", 0.1263, 0.0152, 0.3864], ["S", "4c", 0.1257, 0.8169, 0.8912], ["S", "4c", 0.1261, 0.1648, 0.8443]], "relaxed_in": "r²SCAN", "starting_structure": "a guess, made by putting other elements into another crystal's structure, and relaxing or resizing it with learned potentials"}, "values": {"mean_charges_e": {"Na": 0.87, "Ce": 1.93, "Si": 2.0, "S": -1.48}, "charges_of_unlike_sites_e": {"S1": -1.45, "S2": -1.45, "S3": -1.44, "S4": -1.51, "S5": -1.5, "S6": -1.51}, "mean_basin_volumes_Å3": {"Na": 9.5, "Ce": 21.0, "Si": 8.8, "S": 35.5}}, "ground_state": {"method": "r²SCAN", "program": "our DFT code", "energy_above_hull_meV_per_atom": 0, "magnetic_order": "antiferromagnetic", "kind_of_order_is_decided_in_this_method": false}, "notes_on_the_results": {"notes": ["The remaining notes are on the crystal's structure and ground state.", "The magnetic order is undecided, since the states that were compared may fill their orbitals differently.", "Beside the open 4f shell of trivalent Ce, the gap in r²SCAN usually opens at the 4f levels, and one of this size was typically a third of HSE06's in our tests."]}, "run_times": {"this_property": ["Our DFT code, r²SCAN single point with Bader charges (52 atoms, 45 k-points, spin-polarised): 17 min on 16 vCPUs (Intel Xeon)."]}}